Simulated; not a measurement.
{"film": "amorphous In–Ga–Zn oxide (In:Ga:Zn = 1:1:2)", "defect": "one H in an oxygen vacancy", "series": "Single H atoms in oxygen vacancies in amorphous In–Ga–Zn oxide (In:Ga:Zn = 1:1:2), from site to site", "method": "Plane-wave PAW DFT in our DFT code, at the one k-point (¼, ¼, ¼) and at the film's own fixed lattice. r²SCAN found the structures, with the middle of a smooth cutoff at 330 eV in the searches and then at 540 eV. HSE06, DD-PBE0 and HISS are single points at those structures, at 510 eV. DD-PBE0 has 1/ε∞ = 0.28 of exact exchange, by the film's calculated ε∞, and HISS is a double range-separated hybrid. An even number of electrons was relaxed without spin, and then tested for a lower magnetic state in r²SCAN, but in the hybrids only at saddles with a narrow gap. \"HSE06, relaxed\" is no single point, but has each structure converged again in HSE06. At each charge DFT relaxed starting structures about the site, and for a full shell that stayed there a learned potential proposed more. The lowest form at the site was taken, which needn't be the lowest in the cell. Where hops were searched, it then settled, step by step, into any lower minimum that it reaches with its electrons kept, either over less than 0.2 eV or, if that minimum is no hop away, by a way no higher than its lowest hop. Values are for the settled form unless they say otherwise. Only forms with the H on metal were searched, and a hydroxyl beside trapped electrons may lie lower. Further electrons count as the defect's if a metal within 4.2 Å of the H has a good share of them, so their trap may be a new bond beside it. Some starts at −1 moved metals or an O by 1 to 3 Å to make room for one, and how fast such a form arises is unknown. The learned potential followed up only the first round of those starts, and only where that gave a new or lower form. A hop moves an O or H by over 1.5 Å to another site, or changes what an H is bonded to. It keeps any trapped electrons at every minimum and saddle on its way, and in r²SCAN has a barrier back of at least 0.15 eV. Its barrier is r²SCAN's highest saddle over the start, with no zero-point energy or correction for images. Where it has several, those within 0.1 eV of that one were tested too, and some lower ones, as where its prefactor is large. Its rate adds the waiting time over any of them that lengthens the wait by a quarter or more in some method. An untested one may still be the slowest. A rate is along that one way, and counts no time in any minimum but the start. A hop's end may fall further. A single hop may be undone, so these aren't the activation energies of diffusion. Climbing-image nudged elastic bands (NEBs) ran towards the likeliest neighbouring minima. A saddle was sought at each hump, and any that converged was relaxed down both sides, until saddles, or NEBs with no hump, joined the two ends, or a few rounds had run. The lowest hops found are given, with each sort of end in turn. Rates are from harmonic transition-state theory with quantum modes and no thermal expansion, times Skodje and Truhlar's tunnelling factor for a parabolic barrier. A prefactor is one saddle's rate divided by exp(−barrier/kT), so it includes the zero-point energy, which the barrier leaves out. Every method's rate has r²SCAN's prefactor, in which any other mode within 15 cm⁻¹ of zero counts as 15. The modes are the whole cell's, at the lower cutoff. Structures and charges are r²SCAN's. In, Ga and Zn count as bonded to O within 2.65, 2.35 and 2.5 Å, and to H within 2.45, 2.2 and 2.25. A bond to O is broken or made if it passes that by 0.15 Å on both sides. Coordinates are in Å from the O, the vacant site, the H or the middle of two H.", "film's_making": "The film is modelled by 8 cubic, periodic and stoichiometric cells of 162 atoms, with no surface and no hydrogen of their own. A learned potential cooled each from a melt, at 30 K/ps from 1,900 to 700 K, at no pressure. Most compositions were cooled more slowly, but those like this one then tend to crystallise. r²SCAN relaxed the cells to zero pressure, though a cube keeps a shear stress of about 1 GPa, and aged them: it put a vacancy (neutral, and +2) or a proton at each O, or a hydride beside each metal atom, relaxed, undid that and relaxed again, and kept any form that was over 0.04 eV lower with no O–O or metal–metal bond. A wider search can still find lower ones. A sputtered or ALD film isn't made so, and its structure may differ.", "known_errors": "At 34 sites r²SCAN's search was repeated with twice the effort and another seed. Of their 50 lowest barriers, 37 stayed within 0.05 eV. The rest moved by a median of 24%, and three several-fold, mostly as the defect began in another form. At the full cutoff and with opposite finite differences, 12 hops' r²SCAN prefactors moved by 0.08 of a decade (root mean square; 20%), but the harmonic approximation itself wasn't tested. Converged again in cells eight times as large, in r²SCAN at the lower cutoff, 61 barriers moved by 0.10 eV (root mean square; 12% of their mean), and most where the defect rearranges the film widely. Nine more had saddles whose filled level lay over r²SCAN's conduction edge or within 0.3 eV of it, and at least four of those ionised. Even with their electrons kept at the defect, the nine fell by 25% on average (17% in HSE06 at those structures), and two by over 75%. At the same structures, 31 r²SCAN barriers differed in VASP by 0.05 eV (root mean square; 6%). Against the RPA at the same structures, 36 barriers of defects with H were on average 12% lower in r²SCAN, and 7 to 8% in HSE06 and DD-PBE0, while HISS's scattered by 12%. For 24 of bare vacancies, the root mean square difference was 5% in HSE06 and DD-PBE0, 10% in r²SCAN and 14% in HISS.", "lab_check": "We found no measured barrier or rate that is known to be this defect's, so these values are unchecked. Models of films' anneals and transistors' drift that were built on like calculations have missed their tests against measurements.", "cell": {"atoms": "In18 Ga18 Zn36 O90", "side_Å": 12.81, "film's_density_g/cm³": 5.67}, "site": "cell 1, site 73 (In2Zn2), an O that was chosen at random, apart from its cell's others", "charges": [{"charge": "+1", "start": {"vacant_O_site_in_the_perfect_film": {"its_metals_(and_how_many_O_each_has)": "In at 2.04 Å (5 O), Zn at 2.07 Å (4 O), Zn at 2.10 Å (4 O), In at 2.17 Å (5 O)", "Bader_charge_e": -1.29, "electron's_potential_energy_over_the_mean_at_O_eV": -0.17}, "hydrogen_is": "H on metal", "hydrogen": [{"nearest_O_Å": 2.517, "its_metals": "In at 1.72 Å (4 O)", "Bader_charge_e": -0.34}]}, "search": "49 relaxations at neighbouring places, 34 NEBs and 35 saddles", "hops": [{"hop": "from H on metal to a hydroxyl", "saddles_on_the_way": 1, "H_moves_Å": [1.8], "film's_change": {"furthest_move": "Zn by 0.77 Å", "move_over_0.5_Å": "1 Zn and 1 In", "bonds_broken": "1 In–O and 4 Zn–O", "bonds_made": "2 Zn–O"}, "saddle": {"its_unstable_mode_moves_most": "H", "hydrogen": [{"nearest_O_Å": 1.457, "its_metals": "In at 1.97 Å (4 O)", "Bader_charge_e": 0.05}], "atoms_within_3.5_Å_of_the_moving_H_xyz": "H 0.00 0.00 0.00; O -0.02 0.85 1.18; In -0.43 -0.85 -1.72; Zn -1.79 0.12 1.76; In 0.45 2.65 0.06; O -1.68 -1.80 1.40; Zn 0.02 -2.55 1.33; Zn 2.84 -0.50 0.35; O 1.88 -2.15 0.81; O 0.41 2.55 -2.07; O -2.02 0.68 -2.65; O 3.10 1.40 0.67", "imaginary_wavenumber_cm⁻¹": 1123}, "end": {"hydrogen_is": "a hydroxyl", "hydrogen": [{"nearest_O_Å": 0.97, "next_O_Å": 2.73, "between_those_O_Å": 3.69, "nearest_O's_metals": "Zn at 2.05 Å (4 O), Zn at 2.06 Å (4 O), In at 2.36 Å (5 O)", "Bader_charge_e": 0.56}], "trapped_electrons": {"of_the_highest_filled_level": "In with 4 O has 37% (and gains 0.95 e)"}}, "end_over_the_start_eV": {"r²SCAN": -0.27, "HSE06": -0.32, "DD-PBE0": -0.31, "HISS": -0.24, "HSE06, relaxed": -0.33}, "barrier_eV": {"r²SCAN": 0.6, "HSE06": 0.62, "DD-PBE0": 0.66, "HISS": 0.77, "HSE06, relaxed": 0.62}, "barrier's_range_across_methods": {"eV": 0.17, "percent_of_their_mean": 26}, "zero-point_change_eV": -0.04, "rates": {"100 °C": {"prefactor_THz": 68.0, "log10_of_the_rate_per_second": {"r²SCAN": 5.8, "HSE06": 5.4, "DD-PBE0": 4.9, "HISS": 3.5, "HSE06, relaxed": 5.4}, "range_in_decades": 2.3, "H's_rate_over_D's": 3.2}, "250 °C": {"prefactor_THz": 29.0, "log10_of_the_rate_per_second": {"r²SCAN": 7.7, "HSE06": 7.4, "DD-PBE0": 7.1, "HISS": 6.1, "HSE06, relaxed": 7.5}, "range_in_decades": 1.7, "H's_rate_over_D's": 2.1}, "400 °C": {"prefactor_THz": 21.0, "log10_of_the_rate_per_second": {"r²SCAN": 8.9, "HSE06": 8.6, "DD-PBE0": 8.4, "HISS": 7.6, "HSE06, relaxed": 8.7}, "range_in_decades": 1.3, "H's_rate_over_D's": 1.8}}}, {"hop": "from H on metal to a hydroxyl", "saddles_on_the_way": 2, "H_moves_Å": [1.75], "film's_change": {"furthest_move": "Zn by 1.55 Å", "move_over_0.5_Å": "4 Zn", "bonds_broken": "5 Zn–O", "bonds_made": "3 Zn–O"}, "saddle": {"its_unstable_mode_moves_most": "H", "hydrogen": [{"nearest_O_Å": 1.544, "its_metals": "In at 1.86 Å (4 O)", "Bader_charge_e": -0.03}], "atoms_within_3.5_Å_of_the_moving_H_xyz": "H 0.00 0.00 0.00; O 0.11 1.43 -0.58; In -0.81 -1.44 -0.85; Zn -0.09 -1.35 1.82; In 0.23 2.11 1.37; Zn 0.59 1.13 -2.40; O -0.36 0.42 2.68; O -0.01 -0.77 -2.69; O -2.33 0.25 -1.55; Zn -1.78 2.30 -1.01; Zn 2.75 -0.84 1.59; O 2.67 1.14 1.84; O 1.55 -2.37 1.95; O -1.90 2.70 1.01", "imaginary_wavenumber_cm⁻¹": 1112}, "end": {"hydrogen_is": "a hydroxyl", "hydrogen": [{"nearest_O_Å": 0.982, "next_O_Å": 2.57, "between_those_O_Å": 3.03, "nearest_O's_metals": "Zn at 1.96 Å (4 O), In at 2.17 Å (6 O), Zn at 2.26 Å (5 O)", "Bader_charge_e": 0.51}], "trapped_electrons": {"of_the_highest_filled_level": "In with 4 O has 20% (and gains 0.80 e), Zn with 3 O has 14% (and gains 0.31 e)", "closest_of_those_metals": "In–Zn at 2.61 Å, against 3.32 in the perfect film"}}, "end_over_the_start_eV": {"r²SCAN": 0.09, "HSE06": -0.04, "DD-PBE0": -0.05, "HISS": -0.07, "HSE06, relaxed": -0.05}, "barrier_eV": {"r²SCAN": 1.09, "HSE06": 1.08, "DD-PBE0": 1.09, "HISS": 1.11, "HSE06, relaxed": 1.07}, "barrier's_range_across_methods": {"eV": 0.05, "percent_of_their_mean": 4}, "zero-point_change_eV": 0.01, "rates": {"100 °C": {"prefactor_THz": 17.0, "log10_of_the_rate_per_second": {"r²SCAN": -1.5, "HSE06": -1.3, "DD-PBE0": -1.5, "HISS": -1.8, "HSE06, relaxed": -1.2}, "range_in_decades": 0.6, "H's_rate_over_D's": 2.7}, "250 °C": {"prefactor_THz": 11.0, "log10_of_the_rate_per_second": {"r²SCAN": 2.5, "HSE06": 2.6, "DD-PBE0": 2.5, "HISS": 2.3, "HSE06, relaxed": 2.7}, "range_in_decades": 0.4, "H's_rate_over_D's": 1.9}, "400 °C": {"prefactor_THz": 9.2, "log10_of_the_rate_per_second": {"r²SCAN": 4.8, "HSE06": 4.9, "DD-PBE0": 4.8, "HISS": 4.6, "HSE06, relaxed": 5.0}, "range_in_decades": 0.3, "H's_rate_over_D's": 1.7}}}, {"hop": "H moves among the metals", "saddles_on_the_way": 2, "H_moves_Å": [3.62], "film's_change": {"furthest_move": "In by 0.59 Å", "move_over_0.5_Å": "1 In and 1 Zn", "bonds_broken": "3 Zn–O"}, "saddle": {"its_unstable_mode_moves_most": "H", "hydrogen": [{"nearest_O_Å": 2.402, "its_metals": "Zn at 1.58 Å (3 O)", "Bader_charge_e": -0.4}], "atoms_within_3.5_Å_of_the_moving_H_xyz": "H 0.00 0.00 0.00; Zn -0.96 0.74 -1.02; O 1.79 -1.26 0.99; Zn 2.51 0.39 0.25; O -2.03 -0.92 -1.70; Zn 0.61 -1.03 2.53; O -1.99 2.03 0.08; O 1.93 2.24 0.02; O 0.96 -2.03 -1.99; O 0.85 0.87 2.82; Ga 1.81 -2.46 -0.36; O -0.16 1.26 -2.81; In 1.41 -0.06 -2.74; Zn 1.31 2.47 1.80; Zn -0.90 -2.55 -2.03; O 3.09 -0.12 -1.56", "imaginary_wavenumber_cm⁻¹": 181}, "end": {"hydrogen_is": "H on metal", "hydrogen": [{"nearest_O_Å": 2.474, "its_metals": "Zn at 1.64 Å (3 O), In at 2.05 Å (4 O)", "Bader_charge_e": -0.43}]}, "end_over_the_start_eV": {"r²SCAN": 1.89, "HSE06": 1.96, "DD-PBE0": 1.98, "HISS": 2.06, "HSE06, relaxed": 1.93}, "barrier_eV": {"r²SCAN": 2.07, "HSE06": 2.14, "DD-PBE0": 2.16, "HISS": 2.24, "HSE06, relaxed": 2.14}, "barrier's_range_across_methods": {"eV": 0.16, "percent_of_their_mean": 8}, "zero-point_change_eV": 0.0, "other_saddles_that_slow_it": [{"over_r²SCAN's_highest_eV": {"r²SCAN": -0.1, "HSE06": -0.14, "DD-PBE0": -0.16, "HISS": -0.19}, "imaginary_wavenumber_cm⁻¹": 59, "zero-point_change_eV": 0.04, "prefactor_THz": {"100 °C": 1.2, "250 °C": 1.5, "400 °C": 1.7}}], "rates": {"100 °C": {"prefactor_THz": 7.9, "log10_of_the_rate_per_second": {"r²SCAN": -15.2, "HSE06": -16.1, "DD-PBE0": -16.3, "HISS": -17.3, "HSE06, relaxed": -16.0}, "range_in_decades": 2.1, "H's_rate_over_D's": 1.2}, "250 °C": {"prefactor_THz": 8.3, "log10_of_the_rate_per_second": {"r²SCAN": -7.3, "HSE06": -7.8, "DD-PBE0": -8.0, "HISS": -8.7, "HSE06, relaxed": -7.8}, "range_in_decades": 1.4, "H's_rate_over_D's": 1.2}, "400 °C": {"prefactor_THz": 8.5, "log10_of_the_rate_per_second": {"r²SCAN": -2.9, "HSE06": -3.3, "DD-PBE0": -3.4, "HISS": -3.9, "HSE06, relaxed": -3.2}, "range_in_decades": 1.0, "H's_rate_over_D's": 1.1}}, "notes": ["Its rates, and H's over D's (in r²SCAN), count the other saddle given too, while the barrier and the prefactor beside them are those of r²SCAN's highest alone. A height over it is from single points at both saddles, as the search left them, with spin tested only at a narrow gap. Relaxed HSE06 takes HSE06's."]}]}], "note_on_the_runs": "A run of rough relaxations has up to four, with the time of all and the steps of the longest.", "run_times": ["rough r²SCAN relaxations of a search, in our DFT code, 14 runs (162 atoms): 325 to 607 s each on 8 vCPUs (AMD EPYC).", "rough r²SCAN bands, with their saddles and descents, in our DFT code, 34 runs (162 atoms): 147 to 1,945 s each on 8 vCPUs (AMD EPYC).", "r²SCAN saddle search and single point, in our DFT code, 3 runs (162 atoms): 210 to 267 s each on 8 vCPUs (AMD EPYC).", "single points in HSE06, DD-PBE0, HISS, with the search for lower states, in our DFT code, 6 runs (162 atoms): 37 to 50 s each on one H200.", "HSE06 saddle search and single point, in our DFT code, 3 runs (162 atoms): 29 to 33 s each on one H200.", "r²SCAN relaxation and single point, in our DFT code, 3 runs (162 atoms): 209 to 254 s each on 8 vCPUs (AMD EPYC).", "HSE06 relaxation and single point, in our DFT code, 3 runs (162 atoms): 21 to 26 s each on one H200.", "the whole cell's rough r²SCAN force constants, by finite differences, in our DFT code, 4 runs (162 atoms): 157 to 183 s each on one H200.", "the whole cell's rough r²SCAN force constants, by finite differences, in our DFT code (162 atoms): 175 s on one H100.", "single points in r²SCAN, HSE06, DD-PBE0, HISS, with the search for lower states, in our DFT code, 2 runs (162 atoms): 45 to 50 s each on one H100."]}